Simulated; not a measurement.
{"formula": "La4Mg3Al", "space_group": "P4/mmm", "property": "plasma frequency and Fermi velocity", "method": {"name": "r²SCAN", "program": "The DFT code and BoltzTraP2 26.3.1", "known_error": "In our tests on 28 metals, its plasma frequencies missed the measured ones by 13% in the median and were mostly too high, most of all in the magnets Fe and FeSn, at 1.7 and 2.6 times the measured."}, "notes": ["BoltzTraP2 interpolated the bands from 338 irreducible k-points. The sums over the Fermi surface are at 300 K, without spin–orbit coupling. The plasma frequency is Drude's, unscreened. All electrons are taken to have one mean free path λ, which isn't calculated. Correlations that make electrons heavier are left out.", "These are the figures of the magnetic order that is given, and can change much with that order."], "values": {"plasma_frequency_eV": 2.33, "rms_fermi_velocity_1e5_m_per_s": 2.84, "resistivity_times_mean_free_path_1e-16_ohm_m2": 29.3, "lowest_plasma_frequency_eV": 1.77, "highest_plasma_frequency_eV": 2.56, "resistivity_times_mean_free_path_along_best_axis_1e-16_ohm_m2": 23.6, "resistivity_times_mean_free_path_along_worst_axis_1e-16_ohm_m2": 56.9}, "structure": {"cell": {"a": 3.902, "c": 16.033}, "sites": [["La", "2g", 0, 0, 0.1295], ["La", "2g", 0, 0, 0.387], ["Mg", "1c", 0.5, 0.5, 0], ["Mg", "2h", 0.5, 0.5, 0.2552], ["Al", "1d", 0.5, 0.5, 0.5]], "relaxed_in": "r²SCAN", "starting_structure": "a guess, made by putting other elements into a known structure and scaling its cell"}, "ground_state": {"method": "r²SCAN", "program": "dft", "energy_above_hull_meV_per_atom": null, "magnetic_order": "antiferromagnetic"}, "notes_on_the_results": {"notes": ["The plasma frequency is 2.56 eV in the ab plane and 1.77 along c, with a root mean square of 2.33. On their own k-mesh, these sums have 0.78 states per eV and atom at the Fermi level.", "The resistivity times λ is 23.6 × 10⁻¹⁶ Ω m² in the ab plane and 56.9 along c, with a harmonic mean of 29.3.", "The remaining notes are on the crystal's structure and ground state.", "Each spin is spread over several atoms or lies between them. The spin density's absolute value adds up to 0.76 μB per formula unit, and the moments within atomic spheres, without their signs, to 0.35. The state that counts as parallel spins has a net moment of 0.58 μB per formula unit. DFT often gives a metal weak moments that the real one lacks, so this one's may not be real.", "Another opposed order of its spins, which wasn't relaxed, may lie as low, and would have somewhat different moments and bands."]}, "run_times": {"this_property": ["r²SCAN single point with band energies, 2 runs (16 atoms, 196 k-points, spin-polarised): 2.5 min (bands at 28 k-points) and 5.4 min (bands at 72 k-points) on 4 vCPUs (Intel Xeon).", "r²SCAN single point with band energies, 5 runs (16 atoms, 196 k-points, spin-polarised): from 2.0 min to 9.9 min (both of those: bands at 320 k-points) on 16 vCPUs (Intel Xeon), summing to 22 min.", "BoltzTraP2, band interpolation and Boltzmann transport, 4 runs (16 atoms): from 5 s (28 bands, 135 irreducible k-points) to 7 s (30 bands, 338 irreducible k-points) on 4 vCPUs (AMD EPYC), summing to 24 s.", "Together these used 6.5 vCPU-hours."]}}